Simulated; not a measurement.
{"series": "Ordered monolayers: R = undec-10-enyl; bare Co(0001); 5.44 molecules per nm²", "what_changes": "the head", "about": "These values are gathered from the members' own records, and the series may have further members that aren't given here. A pair of members is compared in the methods that have both. The methods disagree on it if two put it in opposite orders, each by more than any stated margin, and it's otherwise too close to tell if one is within that margin. Signs are counted likewise. A percentage is null where the mean size is within the margin. Agreement between methods doesn't show that they're right.", "quantities": [{"quantity": "the energy of the equation, per molecule, in eV", "methods_and_checks": ["Plane-wave PAW DFT in VASP 6.6.1, at 0 K with no vibrations. rev-vdW-DF2 relaxed the structures, and r²SCAN+rVV10, optB88-vdW and BEEF-vdW are single points on those. These calculations missed our marks against measured monolayers, as their changes of work function are off by 69 to 87%, mostly too negative, and their energies are unchecked. A second, harder search of 55 random layers found a packing over 0.1 eV lower for 3 of them, by up to 0.3 eV (16%). It moved their changes of work function, which depend strongly on the packing, by about 0.14 eV (12%) on average, and by up to 1.6 eV."], "members": [{"member": "R–COOH → RCOO* + ½ H₂", "rev-vdW-DF2": -1.8, "r²SCAN+rVV10": -1.91, "optB88-vdW": -2.28, "BEEF-vdW": -1.26}, {"member": "R–SH → RS* + ½ H₂", "rev-vdW-DF2": -2.52, "r²SCAN+rVV10": -2.52, "optB88-vdW": -2.82, "BEEF-vdW": -1.87}], "agreement": {"margin": 0.1, "all methods": {"on_each_member's_sign": {"agree": 2, "disagree": 0}, "on_each_pair's_order": {"agree": 1, "disagree": 0}}, "r²SCAN+rVV10 against rev-vdW-DF2": {"on_each_member's_sign": {"agree": 2, "disagree": 0}, "on_each_pair's_order": {"agree": 1, "disagree": 0}, "mean_difference": -0.055, "mean_absolute_difference_as_percent_of_the_mean_size": 2.5, "mean_absolute_difference_in_changes_between_members_as_percent_of_their_mean_size": 15.3}, "optB88-vdW against rev-vdW-DF2": {"on_each_member's_sign": {"agree": 2, "disagree": 0}, "on_each_pair's_order": {"agree": 1, "disagree": 0}, "mean_difference": -0.39, "mean_absolute_difference_as_percent_of_the_mean_size": 18.1, "mean_absolute_difference_in_changes_between_members_as_percent_of_their_mean_size": 25.0}, "BEEF-vdW against rev-vdW-DF2": {"on_each_member's_sign": {"agree": 2, "disagree": 0}, "on_each_pair's_order": {"agree": 1, "disagree": 0}, "mean_difference": 0.595, "mean_absolute_difference_as_percent_of_the_mean_size": 27.5, "mean_absolute_difference_in_changes_between_members_as_percent_of_their_mean_size": 15.3}}}, {"quantity": "the change of work function, in eV", "methods_and_checks": ["Plane-wave PAW DFT in VASP 6.6.1, at 0 K with no vibrations. rev-vdW-DF2 relaxed the structures, and r²SCAN+rVV10, optB88-vdW and BEEF-vdW are single points on those. These calculations missed our marks against measured monolayers, as their changes of work function are off by 69 to 87%, mostly too negative, and their energies are unchecked. A second, harder search of 55 random layers found a packing over 0.1 eV lower for 3 of them, by up to 0.3 eV (16%). It moved their changes of work function, which depend strongly on the packing, by about 0.14 eV (12%) on average, and by up to 1.6 eV."], "members": [{"member": "R–COOH → RCOO* + ½ H₂", "rev-vdW-DF2": -1.24, "r²SCAN+rVV10": -1.23, "optB88-vdW": -1.18, "BEEF-vdW": -1.02}, {"member": "R–SH → RS* + ½ H₂", "rev-vdW-DF2": -1.37, "r²SCAN+rVV10": -1.36, "optB88-vdW": -1.32, "BEEF-vdW": -1.17}], "agreement": {"margin": 0.3, "all methods": {"on_each_member's_sign": {"agree": 2, "disagree": 0}, "on_each_pair's_order": {"agree": 0, "disagree": 0, "too_close_to_tell": 1}}, "r²SCAN+rVV10 against rev-vdW-DF2": {"on_each_member's_sign": {"agree": 2, "disagree": 0}, "on_each_pair's_order": {"agree": 0, "disagree": 0, "too_close_to_tell": 1}, "mean_difference": 0.01, "mean_absolute_difference_as_percent_of_the_mean_size": 0.8, "mean_absolute_difference_in_changes_between_members_as_percent_of_their_mean_size": null}, "optB88-vdW against rev-vdW-DF2": {"on_each_member's_sign": {"agree": 2, "disagree": 0}, "on_each_pair's_order": {"agree": 0, "disagree": 0, "too_close_to_tell": 1}, "mean_difference": 0.055, "mean_absolute_difference_as_percent_of_the_mean_size": 4.2, "mean_absolute_difference_in_changes_between_members_as_percent_of_their_mean_size": null}, "BEEF-vdW against rev-vdW-DF2": {"on_each_member's_sign": {"agree": 2, "disagree": 0}, "on_each_pair's_order": {"agree": 0, "disagree": 0, "too_close_to_tell": 1}, "mean_difference": 0.21, "mean_absolute_difference_as_percent_of_the_mean_size": 16.1, "mean_absolute_difference_in_changes_between_members_as_percent_of_their_mean_size": null}}}]}